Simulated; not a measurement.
{"reaction": "SiBrI3 + HI → SiI4 + HBr", "what": "Protolysis in the gas: the I of HI takes the place of Br on Si, and that leaves with its H.", "about": "One reaction of two uncharged molecules in the gas. The first is a precursor for atomic layer or chemical vapour deposition, a fragment of one or the product of its earlier exchanges, and the other a co-reactant, etchant, by-product or radical that it may meet. Such reactions run where doses overlap, and are only analogues of those on a surface. The reaction was listed by rule, so the same pair may react faster in another way, and its molecules may never have been made. Each is taken as a monomer, though some, such as BH3 and many of Al's, dimerise. Formulas show which atoms are joined, and no multiple bonds.", "method": {"program": "PySCF 2.15.1, in Gaussian basis sets with density fitting. Elements beyond Kr have scalar-relativistic core potentials, and lighter ones no relativity.", "search": "The learned potential OrbMol-v2 searched each molecule's shapes, conformers and spins. It sought the path from random guesses with the bonds half made, and by drawing the free molecules together, and followed each saddle down on both sides. Isomers of one complex are taken to interconvert freely.", "structures": "The lowest few forms of each molecule and the lowest path's saddles were relaxed in ωB97X-D3(BJ), in def2-TZVP with def2-SVP on C and H. So were that path's intermediates, and the reactants' complex and the deepest one where the potential binds them by over 34 kJ/mol, in one whole spin. That functional also gave the harmonic vibrations (by finite differences), the dipoles, the Mayer bond orders and the Hirshfeld charges, whose free atoms are spherical, spin-restricted Hartree–Fock ones.", "energies": "Single points on those structures in def2-TZVPD, with no counterpoise correction. ωB97M-V is the main method, and each molecule has the spin that is lowest in it. Open shells are unrestricted, and so is a singlet saddle, pair's complex or molecule with a partly filled d shell, where ωB97X-D3(BJ) finds that lower. Those states were tested for stability only in that functional, from which the others start. The d⁰ molecules of Cr, Ru and Os were tested too, unless a doubt says otherwise, but are taken as open shells only where all four functionals prefer that by 8 kJ/mol or more, since exact exchange favours it. Other singlet molecules are restricted and untested. r²SCAN has no exact exchange, and usually puts barriers too low. Spin–orbit coupling is left out, but for the levels of free O, OH and halogen atoms, which are from separate first-order PBE0 runs in our DFT code.", "CCSD(T)": "On restricted Hartree–Fock orbitals with a frozen core, in def2-TZVPP, plus MP2's change on going to def2-QZVPP. It isn't extrapolated to a complete basis. Transition metals' outer s and p shells, and the d shells of Ga to Br and In to I, are correlated in these valence bases with no counterpoise correction, which overbinds their saddles and complexes (by up to 26 kJ/mol, or 39%, in a few tests in MP2).", "thermal_terms": "Ideal gases at 1 bar, of rigid rotors with unscaled harmonic vibrations, each in one conformer. The entropy of modes under about 100 cm⁻¹ is damped by Grimme's formula. All the methods share these terms.", "rates": "Transition-state theory from the free reactants over each saddle, with Eckart's tunnelling. That is in series with their meeting, as hard spheres 5 Å across, and with the products' parting, by detailed balance with such a meeting (or for a single product, with its falling apart at kT/h). They're forward rates, in the limit of high pressure, with any complex in a steady state. An error of 10 kJ/mol changes one eightfold at 300 °C. The shared entropies' error can be tenfold too, and isn't in the spread."}, "known_errors": ["Against measurements on small molecules, ωB97M-V missed three of our five marks. Its reaction enthalpies are off by 7 kJ/mol on average (8%) in 27 cases with no transition metal, which passed, and by 20 (24%) in 14 with one, which missed. Its 16 rates of abstraction are off threefold on average, which passed. Its 12 other rates are off twentyfold, and their changes between like cases by 106%, which missed. The worst are its only two of transition metals: Ti(NMe2)4 with NH3 is ten million times too slow, for no known reason, and Fe(CO)4 with H2, which changes spin, 20,000 times too fast. Its 20 activation energies are off by 7 kJ/mol (42%), which missed. In that order CCSD(T), which lacks that Ti case, is off by 6%, 16%, elevenfold, eightfold and 21%. Four more cases have no calculated rate. Nearly all the rates are of silanes and germanes, and none is of Mo, W, Ru, Rh or Ir, nor of an exchange between centres, a silylation, an addition to an oxo or a transfer of O.", "In 47 random cases with a rate, most of them small, a separate search from other random starts gave one over ten times higher in 1 (2%), by 300,000 times, and over ten times lower in 2.", "DFT refines only the potential's lowest saddle for a stage, unless that fails. "], "molecules": {"SiBrI3": {"spin": "singlet", "reacting_bonds": ["Si–Br 2.19 Å, order 1.23"], "charges_e": ["Si +0.18"], "dipole_D": 0.36, "symmetry_number": 3}, "HI": {"spin": "singlet", "reacting_bonds": ["H–I 1.61 Å, order 0.99"], "dipole_D": 0.51, "symmetry_number": 1}, "SiI4": {"spin": "singlet", "reacting_bonds": ["Si–I 2.40 Å, order 1.23"], "charges_e": ["Si +0.15"], "dipole_D": 0.0, "symmetry_number": 12}, "HBr": {"spin": "singlet", "reacting_bonds": ["H–Br 1.42 Å, order 0.99"], "dipole_D": 0.95, "symmetry_number": 1}}, "reaction_enthalpy_at_298_K_kJ_mol": {"ωB97M-V": 10.8, "PW6B95-D3(BJ)": 6.9, "PBE0-D3(BJ)": 6.1, "r²SCAN-D4": 9.8, "CCSD(T)": 6.8, "range": "4.7 kJ/mol, 58% of their mean size", "signs": "agree"}, "of_which_zero_point_kJ_mol": 1.2, "reaction_entropy_at_298_K_J_mol_K": -13.4, "ωB97M-V_reaction_free_energy_at_1_bar_kJ_mol": {"100 °C": 15.9, "200 °C": 17.5, "300 °C": 19.1, "400 °C": 20.7}, "paths": [{"whole_spin": "singlet", "tries": 192, "path": "The lowest found. A lower one may exist.", "stages": [{"saddle_between": "the reactants' complex and the products' complex, by descents in DFT", "imaginary_mode_cm-1": "440i", "enthalpy_over_the_free_reactants_at_298_K_kJ_mol": {"ωB97M-V": 178.5, "PW6B95-D3(BJ)": 157.8, "PBE0-D3(BJ)": 149.0, "r²SCAN-D4": 155.4, "CCSD(T)": 172.0, "range": "29.5 kJ/mol, 18% of their mean size", "signs": "agree"}, "of_which_zero_point_kJ_mol": -1.4, "entropy_at_298_K_J_mol_K": -143.8, "parting": ["Si–Br 2.48 Å, order 0.69", "H–I 2.07 Å, order 0.31"], "forming": ["Si–I 2.73 Å, order 0.72", "H–Br 1.55 Å, order 0.66"], "other_bonds_between_the_two": ["Br–I 3.31 Å, order 0.12"], "charge_on_the_first_reactants_atoms_e": 0.04, "structure_Å": "Br 0.00 0.00 0.00; Si 1.39 2.02 -0.36; I 3.32 0.44 -0.41; I 2.10 3.32 1.54; I 1.64 2.87 -2.60; I -1.10 3.12 -0.20; H -1.13 1.06 0.01"}]}], "rates": {"°C": [100, 200, 300, 400], "log10_rate_constant_cm3_per_molecule_and_s": {"ωB97M-V": [-38.9, -33.5, -29.9, -27.4], "PW6B95-D3(BJ)": [-36.0, -31.2, -28.0, -25.8], "PBE0-D3(BJ)": [-34.8, -30.2, -27.2, -25.1], "r²SCAN-D4": [-35.7, -30.9, -27.8, -25.6], "CCSD(T)": [-38.0, -32.8, -29.3, -26.9], "range": [4.1, 3.3, 2.7, 2.3]}, "ωB97M-V_log10_chance_per_collision": [-29.2, -23.9, -20.4, -17.9], "ωB97M-V_limited_at_300_°C_by": "a saddle", "ωB97M-V_tunnelling_factor_at_the_highest_saddle": [1.1, 1.1, 1.1, 1.0]}, "run_times": ["search over shapes, conformers and spins, with the learned potential OrbMol-v2, 4 runs (2 to 5 atoms): 7 to 49 s each on 4 vCPUs (AMD EPYC, Intel Xeon).", "ωB97X-D3(BJ) relaxations and vibrations, and single points in four functionals, in PySCF, 2 runs (5 atoms): 327 to 442 s each on 8 vCPUs (AMD EPYC, Intel Xeon).", "ωB97X-D3(BJ) relaxations and vibrations, and single points in four functionals, in PySCF, 2 runs (2 atoms): 10 to 11 s each on 4 vCPUs (AMD EPYC).", "search for a reaction's path, with the learned potential OrbMol-v2, 2 runs (7 atoms): 71 to 250 s each on 16 vCPUs (AMD EPYC, Intel Xeon).", "ωB97X-D3(BJ) saddle search and vibrations, and single points in four functionals, in PySCF (7 atoms): 3,649 s on 8 vCPUs (AMD EPYC).", "CCSD(T) in a triple-zeta basis, and MP2 in that and a quadruple-zeta one, in PySCF (7 atoms): 1,724 s on 32 vCPUs (Intel Xeon).", "CCSD(T) in a triple-zeta basis, and MP2 in that and a quadruple-zeta one, in PySCF, 2 runs (5 atoms): 643 to 1,017 s each on 16 vCPUs (AMD EPYC).", "CCSD(T) in a triple-zeta basis, and MP2 in that and a quadruple-zeta one, in PySCF, 2 runs (2 atoms): 5 to 6 s each on 4 vCPUs (AMD EPYC)."]}